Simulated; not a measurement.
{"material": "P2/c NiWO₄(120) on Fm-3m HfO₂(110)", "family": "junctions of semiconductors and insulators", "design": {"substrate": "HfO2 Fm-3m", "film": "NiWO4", "fit": 1}, "method": "One abrupt interface between two stoichiometric slabs in vacuum, at 0 K, with the film strained to the substrate. Indices are on the axes of each space group's standard setting. Each crystal was relaxed beforehand in r²SCAN+rVV10 in VASP. The learned potential PET-MAD ranked its faces and endings, and with D3 chose the arrangement, and but for magnetic metals and some other magnets set the film's thinning and inner displacements and each slab's far face, which DFT holds as they are. r²SCAN+rVV10 in our DFT code (PAW, 480 eV, dipole correction) relaxed up to 6 Å on each side of the interface, and the same atoms of each slab alone, for up to three pairs of endings. The values are those of the pair with the highest work of separation less the cost of its two cuts, which is the potential's less what the bare slabs gain in DFT. Band edges are those of the unstrained bulk crystals in HSE06, plus any spin–orbit shift from r²SCAN in VASP, lined up by the atoms' potentials in each slab's middle, and followed to the interface along any field there.", "check_against_measurements": {"summary": "The valence offsets were compared with published measurements on 103 pairs, whatever face was measured, and the conduction offsets on 40, many of them derived from measured gaps. They were 0.91 and 0.93 eV off (root mean square). Half of the valence offsets were within 0.38 eV, but 19 missed by over 1 eV, and the worst by 3.9 eV. Sorted afterwards, those with a face that is said to be made neutral by a partly filled plane, or with a warning of a field, did no better than predicting no change, and those with a gap of over 6 eV were about 1.2 eV off. The work and the dipole are unchecked. About a fifth of the library was added after this comparison: most of its magnets, ordered alloys and semimetals, every crystal of over 24 atoms, and those with Pr, Nd or a noble gas.", "properties": {"valence offset": {"bar": "missed, with a mean error in a change of 0.92 eV, against a bar of 0.35 and 1.76 for predicting no change", "least_change_taken_as_resolved": "0.95 eV"}, "conduction offset": {"bar": "missed, with a mean error in a change of 0.70 eV, against a bar of 0.35 and 1.42 for predicting no change", "least_change_taken_as_resolved": "0.95 eV"}}}, "known_limit": "Our DFT code often warns that a k-mesh, which is shifted off Γ, lacks the crystal's symmetry. For 107 bulk crystals with that warning, the HSE06 gaps were within 0.1 eV of VASP's. Its effect on the slabs is untested.", "warnings": ["HSE06 can miss a magnet's gap by over 1 eV. It makes those of iron(III)'s and chromium(III)'s oxides too wide, and those of manganese(II)'s compounds too narrow.", "Nothing tests how far the two crystals would react in time, or whether this interface could be grown. Other faces, endings or oxygen contents can give very different values."], "caution": "Some of these results are doubtful; see the notes after them.", "substrate": {"formula": "HfO2", "space_group": "Fm-3m", "lattice_lengths_A": [5.038, 5.038, 5.038], "face": "(110)", "cells_in_the_ending": 1, "outer_planes_before_relaxing": "HfO₂, HfO₂ at 1.8 Å", "on_the_relaxed_bare_face": "each element's outermost atom lies at a depth of 0.0 Å for O and 0.3 Å for Hf", "hse06_gap_eV": 5.43, "r2scan_rvv10_gap_without_spin_orbit_coupling_eV": 4.29, "spin_orbit_coupling_included": true, "bare_ionisation_energy_eV": 6.61, "bare_electron_affinity_eV": 1.18}, "film": {"formula": "NiWO4", "space_group": "P2/c", "lattice_lengths_A": [4.557, 5.634, 4.89], "face": "(120)", "cells_in_the_ending": 1, "outer_planes_before_relaxing": "Ni, O₂ at 0.4 Å, WO at 1.4 Å, O₃ at 1.7 Å (the cut goes through a plane of O₄, and leaves it partly filled, with O₂)", "on_the_relaxed_bare_face": "each element's outermost atom lies at a depth of 0.0 Å for O, 0.6 Å for Ni and 1.3 Å for W", "note": "The lattice lengths are the unstrained crystal's, and the bare levels the strained film's.", "hse06_gap_eV": 3.89, "r2scan_rvv10_gap_without_spin_orbit_coupling_eV": 2.11, "spin_orbit_coupling_included": false, "bare_ionisation_energy_eV": 8.14, "bare_electron_affinity_eV": 4.25}, "fit": "1 cell of NiWO₄(120) on 3 of HfO₂(110), with [001] along [001], in 53.8 Å² and 195 atoms; the film is strained by +3.0% and −0.3% in the plane and −0.1% along its normal", "values": {"valence_offset_eV": -0.04, "conduction_offset_eV": -1.59, "work_of_separation_J_per_m2": 1.81, "shortest_distance_across_A": 1.91, "interface_dipole_eV": 1.49, "alignment": "between types I and II, as the two valence edges are nearly level"}, "standard_errors": {}, "definitions": {"valence_offset_eV": "The film's valence edge less the substrate's.", "conduction_offset_eV": "The film's conduction edge less the substrate's.", "work_of_separation_J_per_m2": "The energy to part the interface into two relaxed slabs, with the film still strained.", "shortest_distance_across_A": "The shortest distance between an atom of the substrate and one of the film.", "interface_dipole_eV": "How far joining raises the film's levels against the substrate's, from where a common vacuum level puts them."}, "search": ["the learned potential PET-MAD, with D3's dispersion, relaxed 32 placings, and has a work of separation of 1.75 J/m² for this one", "HfO₂ ends, before relaxing and in one cell of its face, in HfO₂, HfO₂ at 1.8 Å", "NiWO₄ ends, before relaxing and in one cell of its face, in Ni, O₂ at 0.4 Å, WO at 1.4 Å, O₃ at 1.7 Å (the cut goes through a plane of O₄, and leaves it partly filled, with O₂)", "the potential has no spin, and was given Mg in place of Ni"], "other_endings": [], "bonding": "shortest distance across 1.91 Å (W–O, the film's atom first); contacts within 1.17 times their covalent radii and 0.7 Å of both atoms' shortest: W–O 3.7 per nm² at 1.91–2.26 Å, Ni–O 3.7 per nm² at 1.92–2.07 Å, O–Hf 7.4 per nm² at 2.08–2.35 Å", "magnetism": ["bulk NiWO₄ is antiferromagnetic, with 1.6 µB on Ni, which came lowest from 7 collinear starts in VASP's r²SCAN before it was relaxed, by 11 meV for each magnetic atom; longer and non-collinear orders weren't tried, and the real crystal's may differ", "in our DFT code's spheres, which differ from VASP's, its magnetic atoms nearest the interface have 1.6 µB on Ni, against 1.6 µB on Ni at the bare face; inside the slab they have 1.6 µB on Ni", "NiWO₄'s cells are counted as magnetic ones, and its slab's moments needn't cancel", "NiWO₄'s edges leave out spin–orbit coupling", "with spins started as in the bulk, the joined cell has 0.0 µB, and its parts 0.0"], "moments_of_the_structures_atoms_bohr_magnetons": [0.0, 0.0, 0.0, -0.0, 0.0, 0.0, -0.0, -0.0, 0.0, 0.0, -0.0, 0.0, 0.0, -0.0, 0.0, 0.0, 0.0, 0.0, -0.0, 0.0, -0.0, -0.0, -0.0, -0.0, -0.0, 0.0, 0.0, 0.0, 0.0, 0.0, 0.0, 0.0, 0.02, -0.0, 0.0, 0.0, -0.0, -0.0, -0.0, 0.0, 0.0, -0.0, -0.0, -0.0, 0.0, 0.0, 0.0, 0.0, -0.0, -0.0, -0.0, 0.0, 0.0, 0.0, 0.0, 0.0, 0.0, 0.0, 0.0, 0.0, 0.0, 0.0, 0.0, 0.0, 0.0, -0.0, 0.0, -0.0, -0.0, -0.0, 0.0, 0.0, -0.0, -0.0, 0.0, -0.0, 0.0, -0.0, -0.0, 0.0, 0.0, 0.0, 0.0, 0.0, 0.0, 0.0, 0.0, 0.0, -0.0, -0.0, -0.0, 0.0, 0.0, 0.0, 0.0, 0.0, 0.0, 0.06, 0.07, -1.59, -0.03, -0.05, -0.01, -0.03, 0.03, 0.02, -0.04, 0.0, 1.66, 0.02, -0.1, 0.02, -0.07, -1.64, -0.0, 0.02, -0.05, -0.07, 0.03, -0.0, -1.64, -0.05, 0.02, -0.03, 0.04, 1.65, -0.01, -0.02, 0.05, 0.05, -0.02, -0.0, 1.65, 0.05, -0.02, 0.02, -0.05, -1.64, 0.0, 0.02, -0.06, -0.06, 0.02, 0.0, -1.64, -0.05, 0.02, -0.02, 0.05, 1.64, -0.0, -0.02, 0.06, 0.06, -0.02, -0.0, 1.64, 0.05, -0.02, 0.02, -0.05, -1.64, 0.0, 0.02, -0.06, -0.06, 0.02, 0.0, -1.61, -0.06, 0.02, -0.02, 0.06, 1.63, 0.0, -0.04, 0.07, 0.05, -0.02, 0.0, 1.64, 0.05, -0.02, 0.01, -0.02, -1.6, -0.01, 0.03, -0.02, -0.04, 0.03, 0.01, 0.07, 0.02, 1.57], "structure": {"cell_A": [[0.0, 5.038, 0.0], [-10.687, 0.0, 0.0], [0.0, 0.0, 51.84]], "symbols": "Hf O O Hf O O Hf O O Hf O O Hf O O Hf O O Hf O O Hf O O Hf O O Hf O O Hf O O Hf O O Hf O O Hf O O Hf O O Hf O O Hf O O Hf O O Hf O O Hf O O Hf O O Hf O O Hf O O Hf O O Hf O O Hf O O Hf O O Hf O O Hf O O Hf O O Hf O O Hf O O Hf O O Ni O O W O O O O W Ni O O O O Ni W O O O O W Ni O O O O Ni W O O O O W Ni O O O O Ni W O O O O W Ni O O O O Ni W O O O O W Ni O O O O Ni W O O O O W Ni O O O O Ni W O O O O W Ni O O O O Ni W O O O O W O O Ni", "substrate_atoms": 99, "positions_from_the_learned_potential_A": [[-3.56, 5.03, 6.8], [-5.34, 1.21, 6.54], [-5.34, 3.82, 6.54], [-5.34, 2.52, 8.19], [-3.56, 3.76, 8.36], [-7.12, 1.26, 8.37], [-7.13, 0.0, 10.22], [-5.34, 1.26, 10.15], [-5.34, 3.78, 10.14], [-5.34, 2.52, 11.93], [-7.12, 3.78, 11.93], [-3.56, 1.26, 11.93], [-7.12, 0.0, 13.71], [-5.34, 1.26, 13.71], [-5.34, 3.78, 13.71], [-5.34, 2.52, 15.49], [-7.12, 3.78, 15.49], [-7.12, 1.26, 15.49], [-7.12, 0.0, 17.27], [-5.34, 1.26, 17.27], [-5.34, 3.78, 17.27], [-5.34, 2.52, 19.06], [-7.12, 3.78, 19.06], [-7.12, 1.26, 19.06], [-7.09, 5.04, 20.88], [-5.32, 1.18, 20.91], [-5.33, 3.68, 20.77], [-5.31, 2.5, 22.55], [-6.53, 4.15, 22.85], [-7.23, 1.51, 22.58], [-7.21, 0.18, 24.47], [-5.38, 1.41, 24.37], [-4.56, 3.88, 25.5], [-10.69, 5.03, 6.8], [-1.78, 1.21, 6.54], [-1.78, 3.82, 6.54], [-1.78, 2.52, 8.19], [-10.69, 3.76, 8.36], [-3.56, 1.26, 8.37], [-3.56, 0.0, 10.22], [-1.78, 1.26, 10.15], [-1.78, 3.78, 10.14], [-1.78, 2.52, 11.93], [-3.56, 3.78, 11.93], [-0.0, 1.26, 11.93], [-3.56, 0.0, 13.71], [-1.78, 1.26, 13.71], [-1.78, 3.78, 13.71], [-1.78, 2.52, 15.49], [-3.56, 3.78, 15.49], [-3.56, 1.26, 15.49], [-3.56, 0.0, 17.27], [-1.78, 1.26, 17.27], [-1.78, 3.78, 17.27], [-1.78, 2.52, 19.06], [-3.56, 3.78, 19.06], [-3.56, 1.26, 19.06], [-3.52, 4.98, 20.83], [-1.78, 1.01, 20.7], [-1.93, 3.53, 20.91], [-1.88, 2.72, 22.92], [-3.71, 3.93, 22.83], [-3.46, 1.37, 22.68], [-3.42, 0.29, 24.54], [-1.66, 1.41, 24.53], [-1.8, 4.0, 24.5], [-7.12, 5.03, 6.8], [-8.91, 1.21, 6.54], [-8.91, 3.82, 6.54], [-8.9, 2.52, 8.19], [-7.12, 3.76, 8.36], [-10.69, 1.26, 8.37], [-0.0, 0.0, 10.22], [-8.91, 1.26, 10.15], [-8.91, 3.78, 10.14], [-8.91, 2.52, 11.93], [0.0, 3.78, 11.93], [-7.12, 1.26, 11.93], [0.0, 0.0, 13.71], [-8.91, 1.26, 13.71], [-8.91, 3.78, 13.71], [-8.91, 2.52, 15.49], [0.0, 3.78, 15.49], [0.0, 1.26, 15.49], [0.0, 0.0, 17.27], [-8.91, 1.26, 17.27], [-8.91, 3.78, 17.27], [-8.91, 2.52, 19.06], [0.0, 3.78, 19.06], [0.0, 1.26, 19.06], [-0.04, 0.02, 20.78], [-8.95, 1.12, 20.79], [-8.77, 3.67, 20.95], [-9.03, 2.49, 22.61], [-0.16, 3.9, 22.56], [-0.06, 1.4, 22.56], [-0.04, 0.07, 24.21], [-9.0, 1.38, 24.53], [-8.86, 4.01, 23.94], [-2.49, 4.17, 44.73], [-1.06, 2.91, 45.16], [-4.34, 4.28, 45.3], [-5.4, 5.03, 44.07], [-4.72, 1.61, 43.9], [-7.14, 0.05, 44.36], [-9.71, 1.34, 44.02], [-1.7, 0.66, 43.75], [-0.49, 2.19, 43.63], [-8.76, 4.79, 43.13], [-7.81, 3.04, 42.67], [-2.38, 3.33, 42.83], [-10.58, 3.79, 42.8], [-5.09, 4.11, 42.55], [-4.08, 2.35, 42.17], [-1.62, 4.82, 41.83], [-0.56, 1.34, 41.68], [-3.18, 0.55, 41.44], [-5.82, 1.54, 41.4], [-8.44, 0.69, 41.33], [-7.45, 2.29, 41.14], [-5.03, 4.83, 40.62], [-3.91, 3.07, 40.25], [-9.05, 3.18, 40.23], [-6.75, 3.87, 40.22], [-1.18, 4.02, 40.31], [-0.1, 2.25, 39.85], [-8.35, 4.78, 39.35], [-7.33, 1.33, 39.14], [-9.98, 0.41, 39.04], [-1.93, 1.6, 38.99], [-4.58, 0.69, 38.89], [-3.56, 2.27, 38.68], [-1.11, 4.82, 38.27], [-10.67, 2.98, 37.9], [-5.19, 3.16, 37.83], [-2.85, 3.89, 37.81], [-8.05, 4.06, 37.74], [-6.93, 2.23, 37.37], [-4.48, 4.78, 36.95], [-3.47, 1.32, 36.74], [-6.11, 0.4, 36.64], [-8.75, 1.6, 36.6], [-0.71, 0.69, 36.5], [-10.38, 2.27, 36.29], [-7.93, 4.82, 35.88], [-6.8, 2.98, 35.51], [-1.32, 3.16, 35.43], [-9.67, 3.88, 35.41], [-4.19, 4.05, 35.34], [-3.06, 2.22, 34.97], [-0.62, 4.77, 34.56], [-10.29, 1.31, 34.35], [-2.25, 0.4, 34.25], [-4.89, 1.59, 34.2], [-7.53, 0.68, 34.1], [-6.51, 2.26, 33.89], [-4.07, 4.81, 33.48], [-2.94, 2.97, 33.11], [-8.14, 3.15, 33.04], [-5.81, 3.87, 33.02], [-0.32, 4.05, 32.95], [-9.89, 2.21, 32.58], [-7.44, 4.76, 32.16], [-6.42, 1.31, 31.95], [-9.07, 0.39, 31.85], [-1.02, 1.58, 31.81], [-3.66, 0.67, 31.71], [-2.64, 2.27, 31.51], [-0.22, 4.77, 31.09], [-9.79, 3.02, 30.62], [-4.3, 3.2, 30.64], [-1.97, 3.87, 30.65], [-7.07, 4.01, 30.58], [-5.99, 2.26, 30.18], [-3.64, 4.77, 29.74], [-2.62, 1.32, 29.56], [-5.22, 0.52, 29.33], [-7.72, 1.5, 29.36], [-10.39, 0.68, 29.4], [-9.26, 2.31, 29.06], [-6.86, 4.89, 28.29], [-5.78, 3.08, 28.0], [-0.53, 3.27, 28.32], [-8.67, 3.84, 28.16], [-3.23, 3.98, 28.23], [-2.42, 2.24, 27.77], [-10.68, 4.89, 27.67], [-9.52, 1.47, 27.3], [-1.45, 0.63, 27.16], [-3.88, 1.52, 26.45], [-6.72, 0.98, 26.48], [-5.48, 2.49, 26.33], [-7.02, 3.47, 25.61], [-10.16, 4.24, 26.03], [-8.81, 2.76, 25.91]], "relaxed_positions_A": [[-3.56, 5.03, 6.8], [-5.34, 1.21, 6.54], [-5.34, 3.82, 6.54], [-5.34, 2.52, 8.19], [-3.56, 3.76, 8.36], [-7.12, 1.26, 8.37], [-7.13, 0.0, 10.22], [-5.34, 1.26, 10.15], [-5.34, 3.78, 10.14], [-5.34, 2.52, 11.93], [-7.12, 3.78, 11.93], [-3.56, 1.26, 11.93], [-7.12, 0.0, 13.71], [-5.34, 1.26, 13.71], [-5.34, 3.78, 13.71], [-5.34, 2.52, 15.49], [-7.12, 3.78, 15.49], [-7.12, 1.26, 15.49], [-7.12, 0.0, 17.27], [-5.34, 1.26, 17.27], [-5.34, 3.78, 17.27], [-5.34, 2.52, 19.06], [-7.12, 3.78, 19.06], [-7.12, 1.26, 19.06], [-7.08, 5.03, 20.9], [-5.3, 1.15, 20.9], [-5.34, 3.66, 20.79], [-5.32, 2.47, 22.57], [-6.55, 4.11, 22.88], [-7.21, 1.49, 22.53], [-7.16, 0.07, 24.57], [-5.41, 1.36, 24.4], [-4.69, 3.87, 25.45], [-10.69, 5.03, 6.8], [-1.78, 1.21, 6.54], [-1.78, 3.82, 6.54], [-1.78, 2.52, 8.19], [-10.69, 3.76, 8.36], [-3.56, 1.26, 8.37], [-3.56, 0.0, 10.22], [-1.78, 1.26, 10.15], [-1.78, 3.78, 10.14], [-1.78, 2.52, 11.93], [-3.56, 3.78, 11.93], [0.0, 1.26, 11.93], [-3.56, 0.0, 13.71], [-1.78, 1.26, 13.71], [-1.78, 3.78, 13.71], [-1.78, 2.52, 15.49], [-3.56, 3.78, 15.49], [-3.56, 1.26, 15.49], [-3.56, 0.0, 17.27], [-1.78, 1.26, 17.27], [-1.78, 3.78, 17.27], [-1.78, 2.52, 19.06], [-3.56, 3.78, 19.06], [-3.56, 1.26, 19.06], [-3.52, 4.97, 20.84], [-1.78, 0.99, 20.73], [-1.94, 3.51, 20.91], [-1.89, 2.69, 22.92], [-3.7, 3.91, 22.82], [-3.48, 1.35, 22.7], [-3.45, 0.25, 24.55], [-1.67, 1.37, 24.52], [-1.82, 3.96, 24.53], [-7.12, 5.03, 6.8], [-8.91, 1.21, 6.54], [-8.91, 3.82, 6.54], [-8.9, 2.52, 8.19], [-7.12, 3.76, 8.36], [-10.69, 1.26, 8.37], [-0.0, 0.0, 10.22], [-8.91, 1.26, 10.15], [-8.91, 3.78, 10.14], [-8.91, 2.52, 11.93], [0.0, 3.78, 11.93], [-7.12, 1.26, 11.93], [0.0, 0.0, 13.71], [-8.91, 1.26, 13.71], [-8.91, 3.78, 13.71], [-8.91, 2.52, 15.49], [0.0, 3.78, 15.49], [0.0, 1.26, 15.49], [0.0, 0.0, 17.27], [-8.91, 1.26, 17.27], [-8.91, 3.78, 17.27], [-8.91, 2.52, 19.06], [0.0, 3.78, 19.06], [0.0, 1.26, 19.06], [-0.04, -0.0, 20.79], [-8.95, 1.09, 20.78], [-8.77, 3.64, 20.95], [-9.0, 2.44, 22.6], [-0.16, 3.89, 22.57], [-0.05, 1.38, 22.57], [-0.07, 0.05, 24.21], [-8.91, 1.26, 24.5], [-8.88, 3.91, 23.98], [-2.45, 4.22, 44.62], [-1.03, 2.96, 45.05], [-4.3, 4.33, 45.19], [-5.36, 5.08, 43.95], [-4.68, 1.66, 43.78], [-7.1, 0.1, 44.25], [-9.67, 1.39, 43.91], [-1.66, 0.72, 43.64], [-0.45, 2.24, 43.52], [-8.72, 4.85, 43.01], [-7.77, 3.09, 42.55], [-2.34, 3.39, 42.71], [-10.54, 3.84, 42.69], [-5.06, 4.17, 42.44], [-4.04, 2.41, 42.06], [-1.58, 4.87, 41.72], [-0.52, 1.4, 41.57], [-3.14, 0.61, 41.32], [-5.78, 1.59, 41.28], [-8.4, 0.75, 41.21], [-7.41, 2.34, 41.02], [-4.99, 4.88, 40.51], [-3.87, 3.12, 40.13], [-9.01, 3.23, 40.11], [-6.71, 3.92, 40.1], [-1.14, 4.07, 40.19], [-0.06, 2.3, 39.73], [-8.31, 4.83, 39.23], [-7.29, 1.38, 39.02], [-9.94, 0.46, 38.92], [-1.89, 1.66, 38.88], [-4.54, 0.75, 38.78], [-3.52, 2.33, 38.57], [-1.07, 4.88, 38.16], [-10.63, 3.04, 37.79], [-5.15, 3.22, 37.71], [-2.81, 3.94, 37.69], [-8.01, 4.11, 37.62], [-6.89, 2.28, 37.25], [-4.45, 4.83, 36.84], [-3.43, 1.37, 36.63], [-6.07, 0.46, 36.53], [-8.71, 1.65, 36.48], [-0.67, 0.74, 36.38], [-10.34, 2.32, 36.17], [-7.89, 4.87, 35.76], [-6.76, 3.03, 35.39], [-1.28, 3.21, 35.32], [-9.63, 3.93, 35.3], [-4.15, 4.11, 35.23], [-3.03, 2.27, 34.86], [-0.58, 4.82, 34.44], [-10.25, 1.37, 34.23], [-2.21, 0.45, 34.13], [-4.85, 1.64, 34.09], [-7.49, 0.73, 33.99], [-6.47, 2.32, 33.78], [-4.03, 4.87, 33.37], [-2.9, 3.03, 33.0], [-8.1, 3.2, 32.92], [-5.77, 3.93, 32.9], [-0.28, 4.1, 32.83], [-9.85, 2.27, 32.46], [-7.4, 4.82, 32.05], [-6.38, 1.36, 31.84], [-9.03, 0.45, 31.74], [-0.98, 1.64, 31.69], [-3.62, 0.73, 31.59], [-2.6, 2.33, 31.38], [-0.15, 4.83, 31.04], [-9.77, 3.09, 30.6], [-4.29, 3.26, 30.56], [-1.94, 3.95, 30.56], [-7.01, 4.06, 30.45], [-5.97, 2.33, 30.03], [-3.61, 4.83, 29.66], [-2.6, 1.4, 29.46], [-5.19, 0.6, 29.26], [-7.7, 1.57, 29.31], [-10.39, 0.77, 29.38], [-9.25, 2.41, 29.0], [-6.87, 4.89, 28.47], [-5.82, 3.11, 28.02], [-0.53, 3.32, 28.3], [-8.69, 3.99, 28.22], [-3.22, 3.98, 28.16], [-2.39, 2.3, 27.69], [-10.68, 4.96, 27.69], [-9.52, 1.58, 27.25], [-1.45, 0.7, 27.15], [-3.87, 1.54, 26.46], [-6.62, 0.86, 26.57], [-5.52, 2.43, 26.38], [-7.11, 3.3, 25.63], [-10.13, 4.33, 26.05], [-8.97, 2.76, 25.7]], "largest_force_eV_per_A": 0.056}, "notes_on_the_results": {"warnings": ["NiWO₄'s bare levels, and so the dipole, are those of its partly filled plane, and may be far from a real surface's. So may the line-up, where the crystals hardly bond.", "The joined cell has rearranged, moving an atom of O in HfO₂ by 1.2 Å, and another search could end elsewhere.", "The crystals have begun to react or mix, and the values include that. These atoms have lost at least half of their shortest bonds to their own crystal, and are bonded to the other: 1 O of HfO₂ (from Hf to W).", "Alone, the slab of NiWO₄ has rearranged, moving an atom of Ni by 1.2 Å. Its bare levels are that slab's, and the work is measured against it."]}, "run_times": ["structure search with the learned potential PET-MAD and D3 (195 atoms): 740 s on 16 vCPUs (AMD EPYC).", "r²SCAN+rVV10 potentials and edges of a bulk crystal in our DFT code, 2 runs (3 to 24 atoms): 7 to 18 s each on 16 vCPUs (AMD EPYC, Intel Xeon).", "HSE06 band edges of a bulk crystal in our DFT code (3 atoms): 8 s on 16 vCPUs (Intel Xeon).", "HSE06 band edges of a bulk crystal in our DFT code (24 atoms): 15 s on 60 vCPUs (AMD EPYC).", "r²SCAN+rVV10 relaxation of a slab in our DFT code, 4 runs (96 to 195 atoms): 97 to 3,854 s each on 16 vCPUs (AMD EPYC, Intel Xeon).", "r²SCAN+rVV10 single point of a slab in our DFT code, 3 runs (96 to 195 atoms): 54 to 1,207 s each on 16 vCPUs (AMD EPYC, Intel Xeon)."]}